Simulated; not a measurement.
{"formula": "SrSbF7", "space_group": "P-1", "property": "infrared spectrum", "method": {"name": "r²SCAN, from the harmonic vibrations at Γ and the Born charges", "program": "dft", "known_error": "In our tests of r²SCAN on 200 measured infrared and Raman lines of 41 crystals, half of the frequencies were within 1.6% and nine in ten within 7%, soft ones worst, but no intensity was compared with a measurement."}, "notes": ["By symmetry, the optical modes are 27Ag, seen in Raman spectra alone; and 24Au, seen in infrared spectra alone.", "Only a few kinds of bond are examined in naming a mode's motion, so it may also stretch others.", "The lines are at their harmonic, transverse frequencies. Stability away from Γ wasn't calculated. Intensities are areas, averaged over directions and for a mole of the formula as it's written. A relative one has the largest as 100, and is null where symmetry forbids the line. Only the main shares of the kinetic energy are given.", "The values leave out spin–orbit coupling.", "The remaining notes are on the crystal's structure and ground state.", "The gap of a halide in r²SCAN is typically 25 to 35% too narrow, by our tests."], "caution": "Some of these results are doubtful; see the notes after them.", "structure": {"cell": {"a": 4.716, "b": 7.368, "c": 8.068, "alpha": 104.03, "beta": 83.98, "gamma": 98.64}, "sites": [["Sr", "2i", 0.2423, 0.3234, 0.3459], ["Sb", "2i", 0.3296, 0.1828, 0.8203], ["F", "2i", 0.0947, -0.0506, 0.8206], ["F", "2i", 0.1923, 0.1822, 0.6064], ["F", "2i", 0.0365, 0.3173, 0.9388], ["F", "2i", 0.2547, 0.6005, 0.5808], ["F", "2i", 0.4266, 0.5914, 0.1969], ["F", "2i", 0.5377, 0.8074, 0.9631], ["F", "2i", 0.6191, 1.0373, 0.705]], "relaxed_in": "r²SCAN", "starting_structure": "a guess, made by putting other elements into another crystal's structure, and relaxing or resizing it with learned potentials"}, "values": {"infrared_active_lines": 24, "strongest_line_cm-1": 626, "its_intensity_km_per_mol": 326, "total_intensity_km_per_mol": 1723, "highest_polar_longitudinal_frequency_cm-1": 712, "lines": [{"frequency_cm-1": 50, "symmetry": "Ag", "relative_intensity": null, "raman_active": true, "kinetic_energy": "Sb 50%, F 47%", "motion": "shifts SbF₆ groups"}, {"frequency_cm-1": 62, "symmetry": "Au", "relative_intensity": 4, "raman_active": false, "kinetic_energy": "Sr 55%, F 31%"}, {"frequency_cm-1": 65, "symmetry": "Ag", "relative_intensity": null, "raman_active": true, "kinetic_energy": "F 68%, Sb 28%"}, {"frequency_cm-1": 72, "symmetry": "Ag", "relative_intensity": null, "raman_active": true, "kinetic_energy": "F 80%, Sr 16%", "motion": "turns SbF₆ groups"}, {"frequency_cm-1": 76, "symmetry": "Au", "relative_intensity": 2, "raman_active": false, "kinetic_energy": "F 85%", "motion": "turns SbF₆ groups"}, {"frequency_cm-1": 84, "symmetry": "Ag", "relative_intensity": null, "raman_active": true, "kinetic_energy": "F 51%, Sb 28%, Sr 21%"}, {"frequency_cm-1": 86, "symmetry": "Au", "relative_intensity": 3, "raman_active": false, "kinetic_energy": "F 81%, Sr 15%", "motion": "turns SbF₆ groups"}, {"frequency_cm-1": 92, "symmetry": "Ag", "relative_intensity": null, "raman_active": true, "kinetic_energy": "F 52%, Sb 26%, Sr 22%"}, {"frequency_cm-1": 107, "symmetry": "Ag", "relative_intensity": null, "raman_active": true, "kinetic_energy": "Sr 74%, F 19%"}, {"frequency_cm-1": 110, "symmetry": "Au", "relative_intensity": 4, "raman_active": false, "kinetic_energy": "F 58%, Sr 32%"}, {"frequency_cm-1": 116, "symmetry": "Ag", "relative_intensity": null, "raman_active": true, "kinetic_energy": "F 75%"}, {"frequency_cm-1": 126, "symmetry": "Au", "relative_intensity": 8, "raman_active": false, "kinetic_energy": "F 63%, Sr 30%"}, {"frequency_cm-1": 128, "symmetry": "Ag", "relative_intensity": null, "raman_active": true, "kinetic_energy": "F 76%, Sr 20%"}, {"frequency_cm-1": 132, "symmetry": "Au", "relative_intensity": 0, "raman_active": false, "kinetic_energy": "F 87%", "motion": "turns SbF₆ groups"}, {"frequency_cm-1": 146, "symmetry": "Ag", "relative_intensity": null, "raman_active": true, "kinetic_energy": "F 61%, Sr 38%"}, {"frequency_cm-1": 163, "symmetry": "Au", "relative_intensity": 48, "raman_active": false, "kinetic_energy": "F 70%, Sr 29%"}, {"frequency_cm-1": 169, "symmetry": "Ag", "relative_intensity": null, "raman_active": true, "kinetic_energy": "Sr 64%, F 35%"}, {"frequency_cm-1": 183, "symmetry": "Au", "relative_intensity": 5, "raman_active": false, "kinetic_energy": "F 97%", "motion": "bends SbF₆ groups"}, {"frequency_cm-1": 192, "symmetry": "Au", "relative_intensity": 1, "raman_active": false, "kinetic_energy": "F 99%", "motion": "bends SbF₆ groups"}, {"frequency_cm-1": 196, "symmetry": "Ag", "relative_intensity": null, "raman_active": true, "kinetic_energy": "F 96%", "motion": "bends SbF₆ groups"}, {"frequency_cm-1": 197, "symmetry": "Ag", "relative_intensity": null, "raman_active": true, "kinetic_energy": "F 97%", "motion": "bends SbF₆ groups"}, {"frequency_cm-1": 204, "symmetry": "Ag", "relative_intensity": null, "raman_active": true, "kinetic_energy": "F 95%", "motion": "bends SbF₆ groups"}, {"frequency_cm-1": 216, "symmetry": "Au", "relative_intensity": 4, "raman_active": false, "kinetic_energy": "F 97%", "motion": "bends SbF₆ groups"}, {"frequency_cm-1": 244, "symmetry": "Au", "relative_intensity": 68, "raman_active": false, "kinetic_energy": "F 83%"}, {"frequency_cm-1": 255, "symmetry": "Au", "relative_intensity": 21, "raman_active": false, "kinetic_energy": "F 77%, Sb 22%", "motion": "bends SbF₆ groups"}, {"frequency_cm-1": 258, "symmetry": "Au", "relative_intensity": 22, "raman_active": false, "kinetic_energy": "F 79%, Sb 19%", "motion": "bends SbF₆ groups"}, {"frequency_cm-1": 259, "symmetry": "Au", "relative_intensity": 27, "raman_active": false, "kinetic_energy": "F 83%", "motion": "bends SbF₆ groups"}, {"frequency_cm-1": 262, "symmetry": "Ag", "relative_intensity": null, "raman_active": true, "kinetic_energy": "F 86%", "motion": "bends SbF₆ groups"}, {"frequency_cm-1": 263, "symmetry": "Ag", "relative_intensity": null, "raman_active": true, "kinetic_energy": "F 92%", "motion": "bends SbF₆ groups"}, {"frequency_cm-1": 271, "symmetry": "Au", "relative_intensity": 27, "raman_active": false, "kinetic_energy": "F 88%", "motion": "bends SbF₆ groups"}, {"frequency_cm-1": 278, "symmetry": "Ag", "relative_intensity": null, "raman_active": true, "kinetic_energy": "F 87%", "motion": "bends SbF₆ groups"}, {"frequency_cm-1": 281, "symmetry": "Au", "relative_intensity": 11, "raman_active": false, "kinetic_energy": "F 86%", "motion": "bends SbF₆ groups"}, {"frequency_cm-1": 286, "symmetry": "Ag", "relative_intensity": null, "raman_active": true, "kinetic_energy": "F 98%", "motion": "bends SbF₆ groups"}, {"frequency_cm-1": 296, "symmetry": "Ag", "relative_intensity": null, "raman_active": true, "kinetic_energy": "F 92%", "motion": "bends SbF₆ groups"}, {"frequency_cm-1": 301, "symmetry": "Ag", "relative_intensity": null, "raman_active": true, "kinetic_energy": "F 94%"}, {"frequency_cm-1": 303, "symmetry": "Au", "relative_intensity": 3, "raman_active": false, "kinetic_energy": "F 96%", "motion": "bends SbF₆ groups"}, {"frequency_cm-1": 306, "symmetry": "Ag", "relative_intensity": null, "raman_active": true, "kinetic_energy": "F 81%", "motion": "bends SbF₆ groups"}, {"frequency_cm-1": 306, "symmetry": "Au", "relative_intensity": 2, "raman_active": false, "kinetic_energy": "F 85%"}, {"frequency_cm-1": 308, "symmetry": "Ag", "relative_intensity": null, "raman_active": true, "kinetic_energy": "F 84%", "motion": "bends SbF₆ groups"}, {"frequency_cm-1": 549, "symmetry": "Ag", "relative_intensity": null, "raman_active": true, "kinetic_energy": "F 100%", "motion": "stretches Sb–F antisymmetrically"}, {"frequency_cm-1": 564, "symmetry": "Au", "relative_intensity": 5, "raman_active": false, "kinetic_energy": "F 99%", "motion": "stretches Sb–F antisymmetrically"}, {"frequency_cm-1": 568, "symmetry": "Ag", "relative_intensity": null, "raman_active": true, "kinetic_energy": "F 99%", "motion": "stretches Sb–F antisymmetrically"}, {"frequency_cm-1": 575, "symmetry": "Au", "relative_intensity": 2, "raman_active": false, "kinetic_energy": "F 100%", "motion": "stretches Sb–F antisymmetrically"}, {"frequency_cm-1": 625, "symmetry": "Au", "relative_intensity": 85, "raman_active": false, "kinetic_energy": "F 81%, Sb 19%", "motion": "stretches Sb–F antisymmetrically"}, {"frequency_cm-1": 625, "symmetry": "Ag", "relative_intensity": null, "raman_active": true, "kinetic_energy": "F 81%, Sb 19%", "motion": "stretches Sb–F antisymmetrically"}, {"frequency_cm-1": 626, "symmetry": "Au", "relative_intensity": 100, "raman_active": false, "kinetic_energy": "F 81%, Sb 19%", "motion": "stretches Sb–F antisymmetrically"}, {"frequency_cm-1": 637, "symmetry": "Ag", "relative_intensity": null, "raman_active": true, "kinetic_energy": "F 78%, Sb 22%", "motion": "stretches Sb–F antisymmetrically"}, {"frequency_cm-1": 640, "symmetry": "Au", "relative_intensity": 16, "raman_active": false, "kinetic_energy": "F 96%", "motion": "stretches Sb–F"}, {"frequency_cm-1": 644, "symmetry": "Ag", "relative_intensity": null, "raman_active": true, "kinetic_energy": "F 97%", "motion": "stretches Sb–F"}, {"frequency_cm-1": 681, "symmetry": "Au", "relative_intensity": 62, "raman_active": false, "kinetic_energy": "F 81%, Sb 19%", "motion": "stretches Sb–F antisymmetrically"}, {"frequency_cm-1": 693, "symmetry": "Ag", "relative_intensity": null, "raman_active": true, "kinetic_energy": "F 80%, Sb 20%", "motion": "stretches Sb–F antisymmetrically"}]}, "ground_state": {"method": "r²SCAN", "program": "dft", "energy_above_hull_meV_per_atom": 0, "magnetic_order": "none"}, "notes_on_the_results": {"notes": ["The second strongest line, at 625 cm⁻¹, is 85% as strong as the strongest, so a small error could make them change places.", "The Born charges, as means over directions and each element's atoms, are 2.52 for Sr, 4.10 for Sb and −0.94 for F. A line's dipole needn't follow from the mean Born charges, since their principal values run from −1.54 to −0.62 for F.", "The remaining notes are on the crystal's structure and ground state.", "The crystal's relaxation moved far from the starting structure."]}, "run_times": {"this_property": ["r²SCAN DFPT Γ-point phonons, permittivity and Born charges with their ground state (18 atoms, 36 k-points, further k-points of its own for the field's response): 85 s on 16 vCPUs (Intel Xeon)."]}}